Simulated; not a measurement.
{"reaction": "IrCl(CO)2 + HCl → IrHCl2(CO)2", "what": "Oxidative addition in the gas: the metal inserts into the Cl–H bond of HCl.", "about": "One reaction of two uncharged molecules in the gas. The first is a precursor for atomic layer or chemical vapour deposition, a fragment of one or the product of its earlier exchanges, and the other a co-reactant, etchant, by-product or radical that it may meet. Such reactions run where doses overlap, and are only analogues of those on a surface. The reaction was listed by rule, so the same pair may react faster in another way, and its molecules may never have been made. Each is taken as a monomer, though some, such as BH3 and many of Al's, dimerise. Formulas show which atoms are joined, and no multiple bonds.", "method": {"program": "PySCF 2.15.1, in Gaussian basis sets with density fitting. Elements beyond Kr have scalar-relativistic core potentials, and lighter ones no relativity.", "search": "The learned potential OrbMol-v2 searched each molecule's shapes, conformers and spins. It sought the path from random guesses with the bonds half made, and by drawing the free molecules together, and followed each saddle down on both sides. Isomers of one complex are taken to interconvert freely.", "structures": "The lowest few forms of each molecule and the lowest path's saddles were relaxed in ωB97X-D3(BJ), in def2-TZVP with def2-SVP on C and H. So were that path's intermediates, and the reactants' complex and the deepest one where the potential binds them by over 34 kJ/mol, in one whole spin. That functional also gave the harmonic vibrations (by finite differences), the dipoles, the Mayer bond orders and the Hirshfeld charges, whose free atoms are spherical, spin-restricted Hartree–Fock ones.", "energies": "Single points on those structures in def2-TZVPD, with no counterpoise correction. ωB97M-V is the main method, and each molecule has the spin that is lowest in it. Open shells are unrestricted, and so is a singlet saddle, pair's complex or molecule with a partly filled d shell, where ωB97X-D3(BJ) finds that lower. Those states were tested for stability only in that functional, from which the others start. The d⁰ molecules of Cr, Ru and Os were tested too, unless a doubt says otherwise, but are taken as open shells only where all four functionals prefer that by 8 kJ/mol or more, since exact exchange favours it. Other singlet molecules are restricted and untested. r²SCAN has no exact exchange, and usually puts barriers too low. Spin–orbit coupling is left out, but for the levels of free O, OH and halogen atoms, which are from separate first-order PBE0 runs in our DFT code.", "CCSD(T)": "On restricted Hartree–Fock orbitals with a frozen core, in def2-TZVPP, plus MP2's change on going to def2-QZVPP. It isn't extrapolated to a complete basis. Transition metals' outer s and p shells, and the d shells of Ga to Br and In to I, are correlated in these valence bases with no counterpoise correction, which overbinds their saddles and complexes (by up to 26 kJ/mol, or 39%, in a few tests in MP2).", "thermal_terms": "Ideal gases at 1 bar, of rigid rotors with unscaled harmonic vibrations, each in one conformer. The entropy of modes under about 100 cm⁻¹ is damped by Grimme's formula. All the methods share these terms.", "rates": "Transition-state theory from the free reactants over each saddle, with Eckart's tunnelling. That is in series with their meeting, as hard spheres 5 Å across, and with the products' parting, by detailed balance with such a meeting (or for a single product, with its falling apart at kT/h). They're forward rates, in the limit of high pressure, with any complex in a steady state. An error of 10 kJ/mol changes one eightfold at 300 °C. The shared entropies' error can be tenfold too, and isn't in the spread."}, "known_errors": ["Against measurements on small molecules, ωB97M-V missed three of our five marks. Its reaction enthalpies are off by 7 kJ/mol on average (8%) in 27 cases with no transition metal, which passed, and by 20 (24%) in 14 with one, which missed. Its 16 rates of abstraction are off threefold on average, which passed. Its 12 other rates are off twentyfold, and their changes between like cases by 106%, which missed. The worst are its only two of transition metals: Ti(NMe2)4 with NH3 is ten million times too slow, for no known reason, and Fe(CO)4 with H2, which changes spin, 20,000 times too fast. Its 20 activation energies are off by 7 kJ/mol (42%), which missed. In that order CCSD(T), which lacks that Ti case, is off by 6%, 16%, elevenfold, eightfold and 21%. Four more cases have no calculated rate. Nearly all the rates are of silanes and germanes, and none is of Mo, W, Ru, Rh or Ir, nor of an exchange between centres, a silylation, an addition to an oxo or a transfer of O.", "In 47 random cases with a rate, most of them small, a separate search from other random starts gave one over ten times higher in 1 (2%), by 300,000 times, and over ten times lower in 2.", "DFT refines only the potential's lowest saddle for a stage, unless that fails. "], "molecules": {"IrCl(CO)2": {"spin": "singlet", "charges_e": ["Ir +0.11"], "dipole_D": 1.59, "symmetry_number": 2}, "HCl": {"spin": "singlet", "reacting_bonds": ["Cl–H 1.28 Å, order 0.99"], "charges_e": ["Cl -0.13"], "dipole_D": 1.26, "symmetry_number": 1}, "IrHCl2(CO)2": {"spin": "singlet", "reacting_bonds": ["Ir–Cl 2.30 Å, order 0.80", "Ir–H 1.53 Å, order 0.92"], "charges_e": ["Ir +0.22"], "dipole_D": 5.19, "symmetry_number": 1}}, "the_parted_bond_in_the_product": "Cl–H 2.96 Å, order 0.03", "reaction_enthalpy_at_298_K_kJ_mol": {"ωB97M-V": -99.3, "PW6B95-D3(BJ)": -87.6, "PBE0-D3(BJ)": -93.5, "r²SCAN-D4": -99.9, "CCSD(T)": -87.6, "range": "12.3 kJ/mol, 13% of their mean size", "signs": "agree"}, "of_which_zero_point_kJ_mol": 9.0, "reaction_entropy_at_298_K_J_mol_K": -146.7, "ωB97M-V_reaction_free_energy_at_1_bar_kJ_mol": {"100 °C": -44.4, "200 °C": -29.7, "300 °C": -15.0, "400 °C": -0.5}, "paths": [{"whole_spin": "singlet", "tries": 192, "path": "The lowest found. A lower one may exist.", "stages": [{"saddle_between": "the reactants' complex and the product, by descents in DFT", "imaginary_mode_cm-1": "686i", "enthalpy_over_the_free_reactants_at_298_K_kJ_mol": {"ωB97M-V": -27.4, "PW6B95-D3(BJ)": -25.5, "PBE0-D3(BJ)": -32.8, "r²SCAN-D4": -39.1, "CCSD(T)": -22.7, "range": "16.4 kJ/mol, 56% of their mean size", "signs": "agree"}, "of_which_zero_point_kJ_mol": 0.1, "entropy_at_298_K_J_mol_K": -142.8, "parting": ["Cl–H 1.53 Å, order 0.52"], "forming": ["Ir–Cl 2.40 Å, order 0.56", "Ir–H 1.72 Å, order 0.48"], "charge_on_the_first_reactants_atoms_e": -0.04, "structure_Å": "Ir 0.00 0.00 0.00; C -0.78 -0.82 1.49; O -1.23 -1.37 2.37; C 1.31 0.86 1.05; O 2.08 1.40 1.68; Cl -1.68 -0.87 -1.30; Cl 1.26 0.45 -1.99; H 1.28 -0.67 -0.94"}], "lowest_complexes_found": [{"what": "the reactants' complex", "enthalpy_over_the_free_reactants_at_298_K_kJ_mol": {"ωB97M-V": -73.5, "PW6B95-D3(BJ)": -67.3, "PBE0-D3(BJ)": -71.7, "r²SCAN-D4": -68.9, "range": "6.2 kJ/mol, 9% of their mean size", "signs": "agree"}, "entropy_at_298_K_J_mol_K": -142.1, "parting": ["Cl–H 1.33 Å, order 0.83"], "forming": ["Ir–Cl 2.44 Å, order 0.42", "Ir–H 2.58 Å, order 0.00"], "other_bonds_between_the_two": ["Cl–H 2.07 Å, order 0.15"], "charge_on_the_first_reactants_atoms_e": -0.18}]}], "rates": {"°C": [100, 200, 300, 400], "log10_rate_constant_cm3_per_molecule_and_s": {"ωB97M-V": [-10.1, -10.7, -11.0, -11.3], "PW6B95-D3(BJ)": [-10.4, -10.9, -11.2, -11.4], "PBE0-D3(BJ)": [-9.7, -10.1, -10.6, -10.9], "r²SCAN-D4": [-9.5, -9.7, -10.1, -10.4], "CCSD(T)": [-10.7, -11.2, -11.5, -11.6], "range": [1.2, 1.5, 1.4, 1.2]}, "ωB97M-V_log10_chance_per_collision": [-0.7, -1.3, -1.7, -2.0], "ωB97M-V_limited_at_300_°C_by": "a saddle", "ωB97M-V_tunnelling_factor_at_the_highest_saddle": [1.0, 1.0, 1.0, 1.0]}, "doubts": ["A single product has to lose its energy in collisions, so at a reactor's low pressure the rate can be far lower, or the product may fall apart in another way.", "Some of these results are doubtful; see the notes after them."], "notes_on_the_results": {"doubts": ["Its highest saddle lies below the free reactants in electronic energy, where transition-state theory overstates the rate. No barrier was sought on the way into the complex before it."]}, "run_times": ["search over shapes, conformers and spins, with the learned potential OrbMol-v2, 3 runs (2 to 8 atoms): 10 to 45 s each on 4 vCPUs (AMD EPYC).", "ωB97X-D3(BJ) relaxations and vibrations, and single points in four functionals, in PySCF, 2 runs (6 to 8 atoms): 1,696 to 2,674 s each on 16 vCPUs (AMD EPYC).", "ωB97X-D3(BJ) relaxations and vibrations, and single points in four functionals, in PySCF (2 atoms): 8 s on 4 vCPUs (AMD EPYC).", "search for a reaction's path, with the learned potential OrbMol-v2, 2 runs (8 atoms): 117 to 194 s each on 16 vCPUs (AMD EPYC, Intel Xeon).", "ωB97X-D3(BJ) saddle search and vibrations, and single points in four functionals, in PySCF (8 atoms): 1,014 s on 8 vCPUs (AMD EPYC).", "ωB97X-D3(BJ) relaxation of a complex, its vibrations, and single points in four functionals, in PySCF (8 atoms): 468 s on 8 vCPUs (AMD EPYC).", "CCSD(T) in a triple-zeta basis, and MP2 in that and a quadruple-zeta one, in PySCF, 2 runs (8 atoms): 1,175 to 1,672 s each on 16 vCPUs (AMD EPYC, Intel Xeon).", "CCSD(T) in a triple-zeta basis, and MP2 in that and a quadruple-zeta one, in PySCF (6 atoms): 553 s on 8 vCPUs (AMD EPYC).", "CCSD(T) in a triple-zeta basis, and MP2 in that and a quadruple-zeta one, in PySCF (2 atoms): 4 s on 4 vCPUs (AMD EPYC)."]}